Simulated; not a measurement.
{"material": "I-42d MgSiAs₂(101) on Cmce Ba₂PdF₆(100)", "family": "junctions of semiconductors and insulators", "design": {"substrate": "Ba2PdF6", "film": "MgSiAs2", "fit": 1}, "method": "One abrupt interface between two stoichiometric slabs in vacuum, at 0 K, with the film strained to the substrate. Indices are on the axes of each space group's standard setting. Each crystal was relaxed beforehand in r²SCAN+rVV10 in VASP. The learned potential PET-MAD ranked its faces and endings, and with D3 chose the arrangement, and but for magnetic metals and some other magnets set the film's thinning and inner displacements and each slab's far face, which DFT holds as they are. r²SCAN+rVV10 in our DFT code (PAW, 480 eV, dipole correction) relaxed up to 6 Å on each side of the interface, and the same atoms of each slab alone, for up to three pairs of endings. The values are those of the pair with the highest work of separation less the cost of its two cuts, which is the potential's less what the bare slabs gain in DFT. Band edges are those of the unstrained bulk crystals in HSE06, plus any spin–orbit shift from r²SCAN in VASP, lined up by the atoms' potentials in each slab's middle, and followed to the interface along any field there.", "check_against_measurements": {"summary": "The valence offsets were compared with published measurements on 103 pairs, whatever face was measured, and the conduction offsets on 40, many of them derived from measured gaps. They were 0.91 and 0.93 eV off (root mean square). Half of the valence offsets were within 0.38 eV, but 19 missed by over 1 eV, and the worst by 3.9 eV. Sorted afterwards, those with a face that is said to be made neutral by a partly filled plane, or with a warning of a field, did no better than predicting no change, and those with a gap of over 6 eV were about 1.2 eV off. The work and the dipole are unchecked. About a fifth of the library was added after this comparison: most of its magnets, ordered alloys and semimetals, every crystal of over 24 atoms, and those with Pr, Nd or a noble gas.", "properties": {"valence offset": {"bar": "missed, with a mean error in a change of 0.92 eV, against a bar of 0.35 and 1.76 for predicting no change", "least_change_taken_as_resolved": "0.95 eV"}, "conduction offset": {"bar": "missed, with a mean error in a change of 0.70 eV, against a bar of 0.35 and 1.42 for predicting no change", "least_change_taken_as_resolved": "0.95 eV"}}}, "known_limit": "Our DFT code often warns that a k-mesh, which is shifted off Γ, lacks the crystal's symmetry. For 107 bulk crystals with that warning, the HSE06 gaps were within 0.1 eV of VASP's. Its effect on the slabs is untested.", "warnings": ["Nothing tests how far the two crystals would react in time, or whether this interface could be grown. Other faces, endings or oxygen contents can give very different values."], "caution": "Some of these results are doubtful; see the notes after them.", "substrate": {"formula": "Ba2PdF6", "space_group": "Cmce", "lattice_lengths_A": [17.05, 6.141, 6.14], "face": "(100)", "cells_in_the_ending": 1, "outer_planes_before_relaxing": "F₂, Ba₂ at 1.5 Å, F₄ at 2.9 Å (the cut goes through a plane of F₄, and leaves it partly filled, with F₂)", "on_the_relaxed_bare_face": "each element's outermost atom lies at a depth of 0.0 Å for F, 1.2 Å for Ba and 3.9 Å for Pd", "hse06_gap_eV": 4.02, "r2scan_rvv10_gap_without_spin_orbit_coupling_eV": 2.19, "spin_orbit_coupling_included": true, "bare_ionisation_energy_eV": 7.84, "bare_electron_affinity_eV": 3.82}, "film": {"formula": "MgSiAs2", "space_group": "I-42d", "lattice_lengths_A": [5.901, 5.901, 10.67], "face": "(101)", "cells_in_the_ending": 2, "outer_planes_before_relaxing": "Mg, As at 0.6 Å, Mg at 1.3 Å, As₂ at 2.1 Å", "on_the_relaxed_bare_face": "each element's outermost atom lies at a depth of 0.0 Å for As, 0.6 Å for Mg and 2.0 Å for Si", "note": "The lattice lengths are the unstrained crystal's, and the bare levels the strained film's.", "hse06_gap_eV": 1.76, "r2scan_rvv10_gap_without_spin_orbit_coupling_eV": 1.47, "spin_orbit_coupling_included": true, "bare_ionisation_energy_eV": 5.38, "bare_electron_affinity_eV": 3.62}, "fit": "2 cells of MgSiAs₂(101) on 2 of Ba₂PdF₆(100), with [010] along [001], in 75.4 Å² and 188 atoms; the film is strained by +4.0% and +0.7% in the plane and −1.6% along its normal", "values": {"valence_offset_eV": 2.88, "conduction_offset_eV": 0.61, "work_of_separation_J_per_m2": 1.21, "shortest_distance_across_A": 1.7, "interface_dipole_eV": 0.41, "alignment": "staggered (type II), with the lower conduction edge in Ba₂PdF₆ and the higher valence edge in MgSiAs₂"}, "standard_errors": {}, "definitions": {"valence_offset_eV": "The film's valence edge less the substrate's.", "conduction_offset_eV": "The film's conduction edge less the substrate's.", "work_of_separation_J_per_m2": "The energy to part the interface into two relaxed slabs, with the film still strained.", "shortest_distance_across_A": "The shortest distance between an atom of the substrate and one of the film.", "interface_dipole_eV": "How far joining raises the film's levels against the substrate's, from where a common vacuum level puts them."}, "search": ["the learned potential PET-MAD, with D3's dispersion, relaxed 32 placings of 2 pairs of endings, and has a work of separation of 1.40 J/m² for this one", "Ba₂PdF₆ ends, before relaxing and in one cell of its face, in F₂, Ba₂ at 1.5 Å, F₄ at 2.9 Å (the cut goes through a plane of F₄, and leaves it partly filled, with F₂)", "MgSiAs₂(101) is made neutral by a partly filled outer plane, and ends, before relaxing and in 2 cells of its face, in Mg, As at 0.6 Å, Mg at 1.3 Å, As₂ at 2.1 Å"], "other_endings": ["in the same DFT with MgSiAs₂ ending in As, Mg₂ at 0.6 Å, As₂ at 1.5 Å, Si₂ at 1.9 Å, which ranks 0.32 J/m² behind: valence offset +2.06 eV, conduction offset −0.21 eV, dipole −0.09 eV and work of separation 1.07 J/m², with a bare ionisation energy of 5.70 eV for MgSiAs₂ and Mg–F nearest across (its joined cell's furthest atom, of F, moved 2.69 Å; less sure, for a field in a slab, next to no gap in the joined cell, states deep in a bare slab's gap, a rearranged joined cell and a rearranged bare slab)"], "bonding": "shortest distance across 1.70 Å (Si–F, the film's atom first); contacts within 1.17 times their covalent radii and 0.7 Å of both atoms' shortest: Si–F 1.3 per nm² at 1.70 Å, Mg–F 4.0 per nm² at 1.91 Å, As–Ba 6.6 per nm² at 3.37–3.90 Å", "structure": {"cell_A": [[6.14, 0.0, 0.0], [0.0, 12.282, 0.0], [0.0, 0.0, 64.8]], "symbols": "F F Ba Ba F F F F Pd Pd F F F F Ba Ba F F F F Ba Ba F F F F Pd Pd F F F F Ba Ba F F F F Ba Ba F F F F Pd Pd F F F F Ba Ba F F F F Ba Ba F F F F Pd Pd F F F F Ba Ba F F F F Ba Ba F F F F Pd Pd F F F F Ba Ba F F F F Ba Ba F F F F Pd Pd F F F F Ba Ba F F Mg As Mg As As Si Si As As Si Si As As Mg Mg As As Mg Mg As As Si Si As As Si Si As As Mg Mg As As Mg Mg As As Si Si As As Si Si As As Mg Mg As As Mg Mg As As Si Si As As Si Si As As Mg Mg As As Mg Mg As As Si Si As As Si Si As As Mg As Mg", "substrate_atoms": 108, "positions_from_the_learned_potential_A": [[4.66, 4.65, 6.83], [1.49, 1.49, 6.83], [3.07, 12.28, 8.05], [0.01, 3.07, 8.05], [4.07, 4.06, 9.46], [5.14, 1.0, 9.4], [2.09, 2.08, 9.46], [1.0, 5.14, 9.39], [3.07, 3.07, 10.84], [0.0, 0.0, 10.81], [2.08, 2.09, 12.22], [0.99, 5.16, 12.22], [4.06, 4.05, 12.22], [5.15, 0.98, 12.22], [3.07, 0.0, 13.55], [0.0, 3.07, 13.55], [4.6, 1.57, 15.08], [1.53, 1.5, 15.08], [1.53, 4.57, 15.08], [4.6, 4.64, 15.08], [3.07, 3.07, 16.61], [0.0, 0.0, 16.61], [4.06, 0.98, 17.94], [5.15, 4.05, 17.94], [2.08, 5.16, 17.94], [0.99, 2.09, 17.94], [3.07, 0.0, 19.34], [0.0, 3.07, 19.34], [2.08, 5.16, 20.75], [0.99, 2.09, 20.75], [4.06, 0.98, 20.75], [5.15, 4.05, 20.75], [3.07, 3.07, 22.08], [0.0, 0.0, 22.08], [4.6, 4.64, 23.61], [1.53, 4.57, 23.61], [1.53, 1.5, 23.61], [4.6, 1.57, 23.61], [3.07, 0.0, 25.13], [0.0, 3.07, 25.13], [4.44, 4.42, 26.62], [5.64, 0.51, 25.86], [2.58, 2.56, 25.79], [1.0, 5.26, 26.69], [3.14, 3.27, 27.52], [0.03, 12.16, 27.62], [1.79, 2.03, 28.32], [1.06, 5.22, 29.6], [3.84, 4.02, 29.22], [4.96, 1.21, 28.48], [3.25, 5.99, 30.74], [6.13, 2.89, 30.12], [2.22, 1.96, 30.96], [4.3, 3.89, 31.77], [4.66, 10.79, 6.83], [1.49, 7.63, 6.83], [3.07, 6.14, 8.05], [0.01, 9.21, 8.05], [4.07, 10.2, 9.46], [5.14, 7.14, 9.4], [2.09, 8.22, 9.46], [1.0, 11.29, 9.39], [3.07, 9.21, 10.84], [0.0, 6.14, 10.81], [2.08, 8.23, 12.22], [0.99, 11.3, 12.22], [4.06, 10.19, 12.22], [5.15, 7.12, 12.22], [3.07, 6.14, 13.55], [0.0, 9.21, 13.55], [4.6, 7.71, 15.08], [1.53, 7.64, 15.08], [1.53, 10.71, 15.08], [4.6, 10.78, 15.08], [3.07, 9.21, 16.61], [0.0, 6.14, 16.61], [4.06, 7.12, 17.94], [5.15, 10.19, 17.94], [2.08, 11.3, 17.94], [0.99, 8.23, 17.94], [3.07, 6.14, 19.34], [0.0, 9.21, 19.34], [2.08, 11.3, 20.75], [0.99, 8.23, 20.75], [4.06, 7.12, 20.75], [5.15, 10.19, 20.75], [3.07, 9.21, 22.08], [0.0, 6.14, 22.08], [4.6, 10.78, 23.61], [1.53, 10.71, 23.61], [1.53, 7.64, 23.61], [4.6, 7.71, 23.61], [3.07, 6.14, 25.13], [0.0, 9.21, 25.13], [4.04, 10.09, 26.62], [5.19, 7.22, 26.76], [2.05, 8.15, 26.67], [1.33, 10.97, 26.76], [3.14, 9.05, 28.05], [0.07, 6.23, 28.14], [2.19, 8.12, 29.57], [0.58, 11.5, 29.42], [4.28, 9.95, 29.41], [5.3, 7.17, 29.7], [3.03, 12.22, 29.6], [0.19, 9.37, 30.84], [2.22, 7.32, 32.98], [2.29, 10.64, 31.59], [0.54, 2.96, 57.12], [1.97, 4.84, 57.97], [0.42, 6.48, 56.69], [4.34, 2.37, 56.24], [1.58, 8.86, 56.39], [3.02, 4.35, 55.95], [0.23, 10.46, 55.37], [1.17, 0.29, 55.47], [4.33, 6.24, 55.25], [5.95, 2.03, 54.52], [3.06, 8.15, 54.65], [1.45, 3.78, 54.16], [4.47, 10.04, 54.15], [6.1, 5.79, 53.31], [2.91, 12.09, 53.46], [4.71, 1.55, 52.62], [1.72, 7.72, 52.72], [3.0, 3.45, 52.05], [6.07, 9.59, 52.05], [4.52, 5.46, 51.25], [1.45, 11.6, 51.25], [2.99, 7.24, 50.78], [6.06, 1.1, 50.78], [1.21, 3.0, 50.16], [4.28, 9.14, 50.16], [6.06, 4.9, 49.53], [2.99, 11.04, 49.53], [1.44, 6.69, 49.06], [4.51, 0.54, 49.06], [6.07, 8.7, 48.26], [3.0, 2.56, 48.26], [4.75, 4.44, 47.61], [1.68, 10.58, 47.61], [3.0, 6.33, 46.97], [6.07, 0.19, 46.97], [4.52, 8.34, 46.16], [1.45, 2.2, 46.16], [2.99, 10.12, 45.7], [6.06, 3.98, 45.7], [1.21, 5.88, 45.07], [4.28, 12.02, 45.07], [6.06, 7.78, 44.44], [2.99, 1.64, 44.44], [1.44, 9.56, 43.98], [4.51, 3.42, 43.98], [6.07, 11.58, 43.18], [3.0, 5.44, 43.18], [4.75, 7.32, 42.53], [1.68, 1.18, 42.53], [3.0, 9.21, 41.89], [6.07, 3.06, 41.89], [4.52, 11.22, 41.08], [1.45, 5.08, 41.08], [2.99, 0.71, 40.61], [6.06, 6.86, 40.61], [1.21, 8.76, 39.99], [4.28, 2.62, 39.99], [6.06, 10.65, 39.36], [2.99, 4.51, 39.36], [1.44, 0.16, 38.89], [4.51, 6.3, 38.89], [6.07, 2.17, 38.09], [3.0, 8.31, 38.09], [4.76, 10.18, 37.46], [1.67, 4.05, 37.49], [3.03, 12.1, 36.82], [5.99, 5.83, 36.66], [4.51, 1.84, 36.04], [1.4, 7.91, 36.07], [2.93, 3.59, 35.55], [6.08, 9.72, 35.54], [1.22, 11.63, 34.98], [4.23, 5.41, 34.71], [6.04, 1.23, 34.28], [3.03, 7.4, 34.47], [1.27, 3.19, 33.92], [4.6, 9.04, 33.82], [3.14, 11.14, 33.21], [5.0, 0.5, 32.34], [3.29, 2.43, 32.44]], "relaxed_positions_A": [[4.66, 4.65, 6.83], [1.49, 1.49, 6.83], [3.07, 12.28, 8.05], [0.01, 3.07, 8.05], [4.07, 4.06, 9.46], [5.14, 1.0, 9.4], [2.09, 2.08, 9.46], [1.0, 5.14, 9.39], [3.07, 3.07, 10.84], [0.0, 0.0, 10.81], [2.08, 2.09, 12.22], [0.99, 5.16, 12.22], [4.06, 4.05, 12.22], [5.15, 0.98, 12.22], [3.07, 0.0, 13.55], [0.0, 3.07, 13.55], [4.6, 1.57, 15.08], [1.53, 1.5, 15.08], [1.53, 4.57, 15.08], [4.6, 4.64, 15.08], [3.07, 3.07, 16.61], [0.0, 0.0, 16.61], [4.06, 0.98, 17.94], [5.15, 4.05, 17.94], [2.08, 5.16, 17.94], [0.99, 2.09, 17.94], [3.07, 0.0, 19.34], [0.0, 3.07, 19.34], [2.08, 5.16, 20.75], [0.99, 2.09, 20.75], [4.06, 0.98, 20.75], [5.15, 4.05, 20.75], [3.07, 3.07, 22.08], [0.0, 0.0, 22.08], [4.6, 4.64, 23.61], [1.53, 4.57, 23.61], [1.53, 1.5, 23.61], [4.6, 1.57, 23.61], [3.07, 0.0, 25.13], [0.0, 3.07, 25.13], [4.46, 4.44, 26.63], [5.67, 0.5, 25.77], [2.63, 2.61, 25.71], [1.01, 5.22, 26.63], [3.14, 3.27, 27.48], [0.04, 12.17, 27.58], [1.77, 2.02, 28.2], [1.09, 5.22, 29.56], [3.79, 3.97, 29.2], [4.95, 1.26, 28.39], [3.28, 6.0, 30.78], [6.15, 2.89, 30.13], [2.27, 1.96, 30.86], [4.32, 3.86, 31.73], [4.66, 10.79, 6.83], [1.49, 7.63, 6.83], [3.07, 6.14, 8.05], [0.01, 9.21, 8.05], [4.07, 10.2, 9.46], [5.14, 7.14, 9.4], [2.09, 8.22, 9.46], [1.0, 11.29, 9.39], [3.07, 9.21, 10.84], [0.0, 6.14, 10.81], [2.08, 8.23, 12.22], [0.99, 11.3, 12.22], [4.06, 10.19, 12.22], [5.15, 7.12, 12.22], [3.07, 6.14, 13.55], [0.0, 9.21, 13.55], [4.6, 7.71, 15.08], [1.53, 7.64, 15.08], [1.53, 10.71, 15.08], [4.6, 10.78, 15.08], [3.07, 9.21, 16.61], [0.0, 6.14, 16.61], [4.06, 7.12, 17.94], [5.15, 10.19, 17.94], [2.08, 11.3, 17.94], [0.99, 8.23, 17.94], [3.07, 6.14, 19.34], [0.0, 9.21, 19.34], [2.08, 11.3, 20.75], [0.99, 8.23, 20.75], [4.06, 7.12, 20.75], [5.15, 10.19, 20.75], [3.07, 9.21, 22.08], [0.0, 6.14, 22.08], [4.6, 10.78, 23.61], [1.53, 10.71, 23.61], [1.53, 7.64, 23.61], [4.6, 7.71, 23.61], [3.07, 6.14, 25.13], [0.0, 9.21, 25.13], [4.05, 10.11, 26.57], [5.19, 7.2, 26.68], [2.05, 8.15, 26.61], [1.37, 10.95, 26.75], [3.15, 9.04, 28.0], [0.08, 6.22, 28.1], [2.2, 8.1, 29.53], [0.56, 11.53, 29.41], [4.31, 9.93, 29.36], [5.31, 7.17, 29.66], [3.05, 12.21, 29.56], [0.21, 9.37, 30.85], [2.17, 7.35, 32.9], [2.32, 10.64, 31.51], [0.5, 2.96, 57.04], [1.94, 4.84, 57.9], [0.38, 6.48, 56.62], [4.31, 2.37, 56.17], [1.54, 8.85, 56.32], [2.99, 4.35, 55.88], [0.2, 10.45, 55.3], [1.14, 0.28, 55.4], [4.3, 6.24, 55.18], [5.91, 2.02, 54.45], [3.02, 8.14, 54.58], [1.42, 3.78, 54.09], [4.43, 10.03, 54.08], [6.06, 5.79, 53.23], [2.88, 12.08, 53.39], [4.67, 1.54, 52.55], [1.69, 7.71, 52.65], [2.96, 3.45, 51.98], [6.03, 9.59, 51.98], [4.48, 5.46, 51.18], [1.41, 11.6, 51.18], [2.95, 7.24, 50.71], [6.02, 1.1, 50.71], [1.17, 3.0, 50.09], [4.24, 9.14, 50.09], [6.03, 4.9, 49.45], [2.96, 11.04, 49.45], [1.41, 6.68, 48.99], [4.48, 0.54, 48.99], [6.03, 8.7, 48.19], [2.96, 2.56, 48.19], [4.72, 4.44, 47.54], [1.65, 10.58, 47.54], [2.96, 6.33, 46.9], [6.03, 0.18, 46.9], [4.48, 8.34, 46.09], [1.41, 2.2, 46.09], [2.95, 10.12, 45.63], [6.02, 3.97, 45.63], [1.17, 5.88, 45.0], [4.24, 12.02, 45.0], [6.03, 7.77, 44.37], [2.96, 1.63, 44.37], [1.41, 9.56, 43.91], [4.48, 3.42, 43.91], [6.03, 11.57, 43.11], [2.96, 5.43, 43.11], [4.72, 7.31, 42.46], [1.65, 1.17, 42.46], [2.96, 9.2, 41.82], [6.03, 3.06, 41.82], [4.48, 11.21, 41.01], [1.41, 5.07, 41.01], [2.95, 0.71, 40.54], [6.02, 6.85, 40.54], [1.17, 8.75, 39.92], [4.24, 2.61, 39.92], [6.03, 10.65, 39.29], [2.96, 4.51, 39.29], [1.41, 0.15, 38.82], [4.48, 6.29, 38.82], [6.03, 2.17, 38.02], [2.96, 8.31, 38.02], [4.73, 10.18, 37.38], [1.64, 4.06, 37.4], [2.99, 12.08, 36.77], [5.93, 5.83, 36.59], [4.46, 1.82, 35.94], [1.36, 7.89, 36.0], [2.89, 3.59, 35.46], [6.05, 9.7, 35.47], [1.2, 11.6, 34.89], [4.18, 5.42, 34.62], [6.03, 1.21, 34.22], [2.98, 7.4, 34.4], [1.23, 3.17, 33.83], [4.58, 9.01, 33.74], [3.15, 11.13, 33.17], [5.01, 0.47, 32.25], [3.28, 2.41, 32.41]], "largest_force_eV_per_A": 0.026}, "notes_on_the_results": {"warnings": ["The slab of Ba₂PdF₆ carries a field, by which its levels are put 0.17 eV lower at the interface than in its middle. The values are less sure for that.", "Ba₂PdF₆'s bare levels, and so the dipole, are those of its partly filled plane, and may be far from a real surface's. So may the line-up, where the crystals hardly bond.", "The slab of MgSiAs₂ carries a field, by which its levels are put 0.19 eV higher at the interface than in its middle. The values are less sure for that.", "MgSiAs₂'s bare levels, and so the dipole, are those of its partly filled plane, and may be far from a real surface's. So may the line-up, where the crystals hardly bond.", "The joined cell has rearranged, moving an atom of F in Ba₂PdF₆ by 2.4 Å, and another search could end elsewhere.", "The crystals have begun to react or mix, and the values include that. These atoms have lost at least half of their shortest bonds to their own crystal, and are bonded to the other: 1 F of Ba₂PdF₆ (from Ba to Si).", "Alone, the slab of Ba₂PdF₆ has rearranged, moving an atom of F by 2.9 Å. Its bare levels are that slab's, and the work is measured against it."]}, "run_times": ["structure search with the learned potential PET-MAD and D3 (188 atoms): 625 s on 16 vCPUs (AMD EPYC).", "r²SCAN+rVV10 potentials and edges of a bulk crystal in our DFT code, 2 runs (8 to 18 atoms): 8 to 14 s each on 16 vCPUs (AMD EPYC, Intel Xeon).", "HSE06 band edges of a bulk crystal in our DFT code, 2 runs (8 to 18 atoms): 13 to 16 s each on 16 vCPUs (AMD EPYC).", "r²SCAN+rVV10 relaxation of a slab in our DFT code, 5 runs (80 to 188 atoms): 105 to 1,966 s each on 16 vCPUs (Intel Xeon).", "r²SCAN+rVV10 single point of a slab in our DFT code, 5 runs (80 to 188 atoms): 85 to 619 s each on 16 vCPUs (AMD EPYC, Intel Xeon)."]}